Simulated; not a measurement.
{"reaction": "MoCl4 + HCl → MoHCl5", "what": "Oxidative addition in the gas: the metal inserts into the Cl–H bond of HCl.", "about": "One reaction of two uncharged molecules in the gas. The first is a precursor for atomic layer or chemical vapour deposition, a fragment of one or the product of its earlier exchanges, and the other a co-reactant, etchant, by-product or radical that it may meet. Such reactions run where doses overlap, and are only analogues of those on a surface. The reaction was listed by rule, so the same pair may react faster in another way, and its molecules may never have been made. Each is taken as a monomer, though some, such as BH3 and many of Al's, dimerise. Formulas show which atoms are joined, and no multiple bonds.", "method": {"program": "PySCF 2.15.1, in Gaussian basis sets with density fitting. Elements beyond Kr have scalar-relativistic core potentials, and lighter ones no relativity.", "search": "The learned potential OrbMol-v2 searched each molecule's shapes, conformers and spins. It sought the path from random guesses with the bonds half made, and by drawing the free molecules together, and followed each saddle down on both sides. Isomers of one complex are taken to interconvert freely.", "structures": "The lowest few forms of each molecule and the lowest path's saddles were relaxed in ωB97X-D3(BJ), in def2-TZVP with def2-SVP on C and H. So were that path's intermediates, and the reactants' complex and the deepest one where the potential binds them by over 34 kJ/mol, in one whole spin. That functional also gave the harmonic vibrations (by finite differences), the dipoles, the Mayer bond orders and the Hirshfeld charges, whose free atoms are spherical, spin-restricted Hartree–Fock ones."}, "no_result": "No minimum was found in which MoHCl5 stays as it's written. In ωB97X-D3(BJ) its one start relaxed to a form in which a new Cl–H bond has formed. So no path was sought.", "run_times": ["search over shapes, conformers and spins, with the learned potential OrbMol-v2, 3 runs (2 to 7 atoms): 10 to 26 s each on 4 vCPUs (AMD EPYC).", "ωB97X-D3(BJ) relaxations and vibrations, and single points in four functionals, in PySCF (5 atoms): 1,090 s on 16 vCPUs (AMD EPYC).", "ωB97X-D3(BJ) relaxations and vibrations, and single points in four functionals, in PySCF (2 atoms): 8 s on 4 vCPUs (AMD EPYC).", "ωB97X-D3(BJ) relaxations and vibrations, and single points in four functionals, in PySCF (7 atoms): 425 s on 8 vCPUs (AMD EPYC)."]}